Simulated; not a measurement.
{"formula": "BiGeF7", "space_group": "P2_1", "property": "band gap", "method": {"name": "HSE06, without phonons or spin–orbit coupling, but for the values that name the coupling", "program": "dft", "known_error": "In our tests on 56 compounds of Tl, Pb or Bi, HSE06 without spin–orbit coupling missed the measured gap by 0.5 eV on average, and was usually too wide."}, "notes": ["HSE06's band edges were sought on its k-mesh, at points where the ground state's bands lie at or near their edges, and where its own levels pointed to a narrower gap. So a place that symmetry doesn't fix is usually taken from those bands, and is only rough.", "The change that spin–orbit coupling makes to the gap is from HSE06 made self-consistent with it.", "In our tests on 16 gaps under 4 eV, HSE06 with the coupling was 0.2 eV narrower than measured on average, and it can be 1 eV narrower in an ionic crystal.", "Coordinates of k are in the reciprocal axes of the conventional cell."], "structure": {"cell": {"a": 5.972, "b": 5.356, "c": 8.046, "beta": 100.42}, "sites": [["Bi", "2a", 0.1673, 0, 0.1833], ["Ge", "2a", 0.3004, 0.0203, 0.7191], ["F", "2a", 0.0474, 0.8403, 0.7177], ["F", "2a", 0.0884, 0.6513, 0.0335], ["F", "2a", 0.1323, 0.3064, 0.7168], ["F", "2a", 0.2492, 0.0163, 0.4943], ["F", "2a", 0.357, 0.039, 0.9489], ["F", "2a", 0.4523, 0.7126, 0.2842], ["F", "2a", 0.4762, 0.7482, 0.732]], "relaxed_in": "r²SCAN", "starting_structure": "a guess, made by putting other elements into another crystal's structure, and relaxing or resizing it with learned potentials"}, "values": {"band_gap_eV": 6.23, "gap_type": "indirect", "valence_top_at": "Γ", "conduction_bottom_at": "near k = (0.46, 0, −0.41)", "least_direct_gap_eV": 6.54, "least_direct_gap_at": "near k = (0.4, 0, −0.33)", "band_gap_with_spin_orbit_eV": 5.36, "least_direct_gap_with_spin_orbit_eV": 5.58}, "ground_state": {"method": "r²SCAN", "program": "dft", "energy_above_hull_meV_per_atom": 0, "band_gap_eV": 5.35, "band_gap_with_spin_orbit_eV": 4.51, "magnetic_order": "none"}, "run_times": {"this_property": ["HSE06 single point with band energies, 2 runs (18 atoms): 24 s (18 k-points, bands at 3 k-points) and 35 s (24 k-points, bands at 6 k-points) on 16 vCPUs (AMD EPYC).", "HSE06+SOC single point with band energies (18 atoms, 18 k-points, bands at 3 k-points): 3.6 min on 16 vCPUs (AMD EPYC).", "Together these used 74 vCPU-minutes."]}}